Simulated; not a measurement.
{"formula": "La6FeCl11", "space_group": "C2/m", "property": "a calculation that gave no result", "of": {"calculation": "a fit to the energies of spin orders", "settings": {"transition": "Néel"}}, "method": {"name": "a fit to the energies of spin orders, for the crystal as relaxed in r²SCAN+rVV10", "program": "The DFT code for the ground state"}, "notes": ["The remaining notes are on the crystal's structure and ground state.", "Without a U, the gap in r²SCAN+rVV10 of a compound with moments on an open d shell can be several times too narrow.", "r²SCAN+rVV10 can choose the wrong magnetic order, or give one to a crystal that really has none."], "structure": {"cell": {"a": 10.4, "b": 12.881, "c": 7.407, "beta": 95.76}, "sites": [["La", "4i", 0.1825, 0, 0.2252], ["La", "8j", 0.1418, 0.1541, 0.7685], ["Fe", "2a", 0, 0, 0], ["Cl", "2c", 0, 0, 0.5], ["Cl", "4i", 0.3118, 0, 0.6291], ["Cl", "8j", 0.1223, 0.2187, 0.3598], ["Cl", "8j", 0.1499, 0.3564, 0.9408]], "relaxed_in": "r²SCAN+rVV10", "starting_structure": "a guess, made by putting other elements into another crystal's structure, and relaxing or resizing it with learned potentials"}, "ground_state": {"method": "r²SCAN+rVV10", "program": "dft", "energy_above_hull_meV_per_atom": 0, "magnetic_order": "antiferromagnetic"}, "notes_on_the_results": {"notes": ["The calculation in r²SCAN+rVV10 gave no ordering temperature. The couplings were to be fitted to the energies of collinear orders. 10 runs were made, in cells of up to 36 atoms, of which 10 are left out, for moments that changed their sizes or directions. That leaves too few to fix the couplings, so there are no values. Spins that turn over or change size with their order don't follow a Heisenberg model."]}, "run_times": {"this_calculation": ["r²SCAN+rVV10 single point, 10 runs (36 atoms, spin-polarised): from 15 s (18 k-points) to 77 s (24 k-points) on 16 vCPUs, summing to 6.6 min."]}}